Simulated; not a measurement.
{"formula": "Ba2AsAt", "space_group": "R-3m", "property": "orbital make-up of the electronic states", "method": {"name": "r²SCAN+rVV10, with Löwdin's projections of the states", "program": "our DFT code", "known_error": "In our tests on 61 crystals, our DFT code and VASP agreed within 0.05 eV on a centre and 1 point on a share nine times in ten, but another choice of orbitals often changes a share by 10 to 60% of itself, and typically moves a centre by 0.1 eV, or by 0.3 for an early metal's d and 0.7 for a metal's p."}, "notes": ["Our DFT code projects the states on free atoms' orbitals, made orthogonal by Löwdin's method, and our own script averages over energy, so counts and shares are approximate.", "A shell's centre is the mean energy of the middle 80% of its filled states, over all its element's atoms, and its marks are the means around their 10% and 90% points. Its count includes its share of the bonds, so a formally empty shell has one too.", "Energies are from the valence-band top, and states are counted down to −17 eV. A shell may have gaps between its marks, so its centre is a mean and needn't be a level. Weight in a distant band can pull a mark far out, and the centre too.", "The shares of the highest filled and the lowest empty state are means over any states that are degenerate with them. Those within 0.3 eV can differ, since a flatter band nearby can outweigh that state.", "The rest of the states lies in shells that aren't named, such as most elements' outer s, or in no orbital, as between the atoms. Most metals' empty p shells aren't projected on, so their neighbours' counts and shares take in part of that weight.", "The empty d shell of Ba is projected on for the shares, and not for the counts.", "The d shell of Ba is wide enough to take in part of the neighbours' states, so its weight in the filled states can be too high.", "These states are calculated without spin–orbit coupling, which would split At 6p and Ba 5p.", "The remaining notes are on the crystal's structure and ground state.", "Nearly all the compounds of At from which the hull is built are copies of like elements' compounds, so a missing competing phase is likelier than usual.", "Spin–orbit coupling, left out unless a result names it, is strong in At. In our r²SCAN tests it raised four astatides' formation energies by 0.2 eV per At atom, lowered KAtF₄'s by as much, and narrowed the astatides' gaps by up to 0.9 eV.", "The gap in r²SCAN+rVV10 is typically 20 to 30% too narrow, by our tests."], "structure": {"cell": {"a": 4.831, "c": 25.221}, "sites": [["Ba", "6c", 0, 0, 0.2666], ["As", "3a", 0, 0, 0], ["At", "3b", 0, 0, 0.5]], "relaxed_in": "r²SCAN+rVV10", "starting_structure": "a guess, made by putting other elements into another crystal's structure, with its cell estimated from like compounds, by learned potentials and a fit to DFT's volumes"}, "values": {"filled_shells": {"Ba 5p": {"electrons_per_atom": 6.0, "centre_eV": -12.89, "lower_mark_eV": -13.1, "upper_mark_eV": -12.7}, "As 4s": {"electrons_per_atom": 1.8, "centre_eV": -8.26, "lower_mark_eV": -9.4, "upper_mark_eV": -8.2}, "As 4p": {"electrons_per_atom": 5.0, "centre_eV": -0.31, "lower_mark_eV": -0.9, "upper_mark_eV": -0.1}, "At 6p": {"electrons_per_atom": 5.7, "centre_eV": -3.13, "lower_mark_eV": null, "upper_mark_eV": -2.6}}, "shares_within_0.3_eV_of_the_valence_band_top_percent": {"As 4p": 69, "Ba 5d": 25, "At 6p": 1, "the rest": 4}, "shares_within_0.3_eV_of_the_conduction_band_bottom_percent": {"Ba 5d": 94, "As 4p": 1, "At 6p": 1, "the rest": 4}, "shares_of_the_highest_filled_state_percent": {"As 4p": 71, "Ba 5d": 22, "At 6p": 3, "the rest": 3}, "shares_of_the_lowest_empty_state_percent": {"Ba 5d": 96, "the rest": 4}}, "ground_state": {"method": "r²SCAN+rVV10", "program": "our DFT code", "energy_above_hull_meV_per_atom": 0, "magnetic_order": "none"}, "notes_on_the_results": {"notes": ["Part of At 6p lies far down, among the s bands, which pull its lower mark down to −3.6 eV, so that isn't given as a value.", "The highest energy at which Ba 5p holds most of the states is −12.69 eV, and the next band begins 4.25 eV above that."]}, "run_times": {"this_property": ["Our DFT code, r²SCAN+rVV10 single point with density of states, 2 runs (4 atoms, 6×6×6 k-mesh, 14×14×14 k-mesh for the density of states): 12 to 18 s each on 16 vCPUs (Intel Xeon).", "Of these, the runs added for the analysis of the shells (methods run: r²SCAN+rVV10) used 3.2 vCPU-minutes.", "Of these, the runs added for the analysis of the band edges (methods run: r²SCAN+rVV10) used 4.8 vCPU-minutes.", "A calculation may also rest on runs that weren't added for it."]}}